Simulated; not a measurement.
{"property": "how strain changes a point defect's energies", "host": "silicon", "formula": "Si", "defect": "Mo on a site of Si", "symbol": "Mo_Si", "method": "Plane-wave PAW DFT in our DFT code, in a supercell of 256 sites with one k-point away from Γ, Gaussian smearing of 0.01 eV and no symmetry, at 0 K and without vibrations, dispersion or spin–orbit coupling. Each charge starts from its own lowest site, structure and spin, which a search of many sites, rebonded shapes and random moves had found in r²SCAN and HSE06, without strain. Other low shapes or spins were tried again here, and any that came lower was taken. HSE06 relaxed the atoms to 0.005 eV/Å without strain, and to 0.01 at each strain of the series. DD-r²SCAN and r²SCAN each moved the atoms again, without strain. Each method has its own lattice and elastic constants, and its cutoff's middle is 390 eV in HSE06, 450 eV in DD-r²SCAN and 450 eV in r²SCAN. DD-r²SCAN is a dielectric-dependent global hybrid on r²SCAN, whose 8.5% of exact exchange is the inverse of r²SCAN's optical permittivity. G₀W₀ gives only the slope of the host's gap, on r²SCAN's orbitals and lattice and among 6×6×6 k-points, and warned that its gap or screening isn't converged. Each relaxed cell was searched for lower electronic states, with an open shell's net spin held. A strained one starts from the unstrained structure and magnetic order, so another form may come lower under strain. Dipoles come from the stress less the perfect supercell's, averaged over the defect's own symmetry. Charged formation energies have Kumagai and Oba's correction, with r²SCAN's static permittivity and its slope in the strain. Their dipoles take the band edge's own slope, in place of the program's estimated offset.", "known_error": "Against measurements, and as a share of their mean size, HSE06 missed the volumes of 12 dopants in Si, Ge, GaAs and diamond by 20% on average, the pressure shifts of 16 levels in Si, Ge, GaAs and InP by 19%, and the traceless dipoles of 6 defects in Si and diamond by 26%, with every clear sign right. Most of those levels' shifts are largely the band's own. No other host was checked, and so no oxide or nitride.", "definitions": "Strain and stress are positive in tension. The conventional cell's a lies along x and its b in the plane of x and y, and tensors are listed as xx, yy, zz, yz, xz and xy. The elastic dipole is minus the formation energy's slope in the strain, with the atoms' chemical potentials fixed. The relaxation volume is that energy's slope in the pressure, where 1 Å³ is 6.24 meV/GPa. It's the crystal's change of volume at a fixed number of sites. An atom's listed neighbours are only its nearest, and may leave out bonds that are over about a tenth longer. A charged defect's values depend on where its electrons go, and have the Fermi level tied to the valence band's top unless they name the conduction band. Where a strain splits either edge, dipoles and slopes take its mean, while the series takes the highest valence state and the lowest conduction one. Under biaxial strain the crystal is a film on the named plane with a free face, and under uniaxial stress a bar along the named direction with free sides, both by linear elasticity. Slopes are for the printed orientation under each equivalent plane or direction. The series takes at each sign the one that lowers the energy most, as if the defect could turn. Each charge is oriented and turned by itself, so the difference of two charges' printed slopes needn't be a level's.", "notes": [], "host_crystal": {"space_group": "Fd-3m", "a_b_c_Å": {"HSE06": [5.439, 5.439, 5.439], "DD-r²SCAN": [5.438, 5.438, 5.438], "r²SCAN": [5.444, 5.444, 5.444]}, "volume_per_atom_Å3": {"HSE06": 20.11, "DD-r²SCAN": 20.1, "r²SCAN": 20.17}, "bulk_modulus_GPa": {"HSE06": 98, "DD-r²SCAN": 99, "r²SCAN": 97}, "elastic_constants_in_HSE06_GPa": {"C11": 169, "C12": 63, "C44": 81}, "band_gap_eV": {"HSE06": 1.14, "DD-r²SCAN": 1.13, "r²SCAN": 0.77}, "gap_under_pressure_meV_per_GPa": {"HSE06": -17.8, "DD-r²SCAN": -17.0, "r²SCAN": -17.7, "G₀W₀": -15.4}, "dipole_to_add_per_unit_charge_for_the_conduction_band_in_HSE06_eV": [-1.7, -1.7, -1.7, 0.0, 0.0, 0.0]}, "states": [{"charge": 0, "net_spin_μB": 2, "structure_in_HSE06": {"point_group_within_0.04_Å": "-43m", "in_words": "One Mo has 4 Si at 2.45 Å, and lies on a site of Si, which in the perfect crystal has 4 neighbours at a mean 2.35 Å. The largest moments, in μB, are 1.73 on Mo.", "nearest_atoms_Å": ["Mo 0.00 0.00 0.00", "Si 1.41 1.41 1.42", "Si 1.41 -1.42 -1.41", "Si -1.42 1.41 -1.41", "Si -1.42 -1.41 1.41"]}, "Bader_charges_and_volumes_in_HSE06": "Mo +0.25 e and 22.7 Å³", "elastic_dipole_eV": {"HSE06": [3.7, 3.7, 3.7, 0.0, 0.0, 0.0], "DD-r²SCAN": [3.8, 3.8, 3.8, 0.0, 0.0, 0.0], "r²SCAN": [3.6, 3.6, 3.6, 0.0, 0.0, 0.0]}, "relaxation_volume_Å3": {"HSE06": 6.1, "DD-r²SCAN": 6.1, "r²SCAN": 5.9}, "slopes_of_the_formation_energy": {"meV_per_%_of_biaxial_strain": {"(0 0 1), (0 1 0), (1 0 0)": {"HSE06": -47, "DD-r²SCAN": -48, "r²SCAN": -46}}, "meV_per_%_of_strain_under_uniaxial_stress": {"[1 1 0], [1 -1 0], [1 0 -1], [0 1 1], [1 0 1], [0 1 -1]": {"HSE06": -22, "DD-r²SCAN": -22, "r²SCAN": -21}}}}, {"charge": -1, "net_spin_μB": 1, "structure_in_HSE06": {"point_group_within_0.04_Å": "-42m", "in_words": "One Mo has 4 Si at 2.41 Å, and lies on a site of Si, which in the perfect crystal has 4 neighbours at a mean 2.35 Å. The largest moments, in μB, are 0.89 on Mo.", "nearest_atoms_Å": ["Mo 0.00 0.00 0.00", "Si 1.40 1.40 1.38", "Si 1.40 -1.40 -1.38", "Si -1.40 1.40 -1.38", "Si -1.40 -1.40 1.38"]}, "Bader_charges_and_volumes_in_HSE06": "Mo +0.18 e and 22.3 Å³", "elastic_dipole_eV": {"HSE06": [2.0, 2.0, 4.1, 0.0, 0.0, 0.0], "DD-r²SCAN": [1.8, 1.8, 4.2, 0.0, 0.0, 0.0], "r²SCAN": [1.5, 1.5, 4.0, 0.0, 0.0, 0.0]}, "relaxation_volume_Å3": {"HSE06": 4.4, "DD-r²SCAN": 4.3, "r²SCAN": 3.9}, "relaxation_volume_with_the_Fermi_level_at_the_conduction_band_Å3": {"HSE06": 7.2, "DD-r²SCAN": 7.0, "r²SCAN": 6.7}, "slopes_of_the_formation_energy": {"meV_per_%_of_biaxial_strain": {"(0 0 1)": {"HSE06": -9, "DD-r²SCAN": -6, "r²SCAN": -1}, "(0 1 0), (1 0 0)": {"HSE06": -46, "DD-r²SCAN": -47, "r²SCAN": -44}}, "meV_per_%_of_strain_under_uniaxial_stress": {"[1 1 0], [1 -1 0]": {"HSE06": -4, "DD-r²SCAN": -3, "r²SCAN": 0}, "[1 0 -1], [0 1 1], [1 0 1], [0 1 -1]": {"HSE06": -21, "DD-r²SCAN": -22, "r²SCAN": -21}}}}], "levels": [{"transition": "(0/-1)", "notes": ["In r²SCAN it lies outside the gap."], "above_the_valence_band_eV": {"HSE06": 1.1, "DD-r²SCAN": 1.08, "r²SCAN": 0.81}, "growth_of_its_distance_from_the_valence_band_meV_per_GPa": {"HSE06": -11, "DD-r²SCAN": -12, "r²SCAN": -13}, "growth_of_its_distance_from_the_conduction_band_meV_per_GPa": {"HSE06": -7, "DD-r²SCAN": -5, "r²SCAN": -5}}], "agreement_of_the_methods": "Each of the defect's volumes and slopes has 3 methods. Of the 10 that aren't close to zero, they agree on every sign, and their range is a median 6% of the largest size. They agree on the order of the charges' volumes. With r²SCAN in VASP at 600 eV, on the same lattice, elastic constants and k-points, the relaxation volume of the charge 0 is 6.0 Å³ against 5.9, which differs by 0% of the host's volume per atom. Its dipole's components change by up to 0.1 eV and its principal values by 0.1, of at most 3.6.", "series_in_HSE06": {"hydrostatic_pressure": {"volume_change_%": [-1.5, 0.0, 1.5], "pressure_GPa": [1.52, 0.0, -1.42], "band_gap_eV": [1.109, 1.136, 1.162], "charge_0": {"change_in_formation_energy_meV": [56, 0, -56], "mean_distance_from_Mo_to_its_4_nearest_Si_Å": [2.439, 2.449, 2.46]}, "charge_-1": {"change_in_formation_energy_meV": [40, 0, -40], "mean_distance_from_Mo_to_its_4_nearest_Si_Å": [2.398, 2.409, 2.418]}, "(0/-1)_above_the_valence_band_eV": [1.081, 1.098, 1.113]}, "biaxial_strain_on_(0 0 1)_unless_another_is_named": {"strain_%": [-2.0, -1.0, 0.0, 1.0, 2.0], "stress_GPa": [-3.92, -1.9, 0.0, 1.8, 3.49], "volume_change_per_unit_strain": 1.26, "band_gap_eV": [0.89, 1.015, 1.136, 0.965, 0.799], "rise_of_the_valence_top_beyond_its_mean_slope_meV": [97, 46, 0, 86, 169], "what_spin–orbit_coupling_would_add_to_that_rise_meV": [0, 0, 0, -14, -16], "charge_0": {"change_in_formation_energy_meV": [70, 42, 0, -51, -110], "mean_distance_from_Mo_to_its_4_nearest_Si_Å": [2.432, 2.441, 2.449, 2.458, 2.467]}, "charge_-1": {"plane": ["(0 0 1)", "(0 0 1)", null, "(0 1 0)", "(0 1 0)"], "change_in_formation_energy_meV": [-106, -43, 0, -145, -295], "mean_distance_from_Mo_to_its_4_nearest_Si_Å": [2.395, 2.402, 2.409, 2.417, 2.426]}, "(0/-1)_above_the_valence_band_eV": [0.921, 1.013, 1.098, 1.004, 0.912], "notes": ["At -2%, +1% and +2%, (0/-1) lies in the conduction band, so the charge -1 isn't stable in the gap there, though the supercell holds it."]}, "uniaxial_stress_along_[1 1 0]_unless_another_is_named": {"strain_%": [-1.0, 0.0, 1.0], "stress_GPa": [-1.76, 0.0, 1.7], "volume_change_per_unit_strain": 0.59, "band_gap_eV": [1.027, 1.136, 1.048], "rise_of_the_valence_top_beyond_its_mean_slope_meV": [74, 0, 40], "what_spin–orbit_coupling_would_add_to_that_rise_meV": [-13, 0, -5], "charge_0": {"change_in_formation_energy_meV": [18, 0, -25], "mean_distance_from_Mo_to_its_4_nearest_Si_Å": [2.445, 2.449, 2.453]}, "charge_-1": {"direction": ["[1 1 0]", null, "[1 0 -1]"], "change_in_formation_energy_meV": [-74, 0, -66], "mean_distance_from_Mo_to_its_4_nearest_Si_Å": [2.405, 2.409, 2.413]}, "(0/-1)_above_the_valence_band_eV": [1.006, 1.098, 1.056], "notes": ["At +1%, (0/-1) lies in the conduction band, so the charge -1 isn't stable in the gap there, though the supercell holds it."]}}, "run_times": ["r²SCAN relaxation and search for lower states of the perfect supercell, in our DFT code (256 atoms): 158 s on 16 vCPUs (AMD EPYC).", "r²SCAN relaxation, in our DFT code, 2 runs (256 atoms): 235 to 390 s each on 8 vCPUs (AMD EPYC).", "HSE06 relaxation and search for lower states of the perfect supercell, in our DFT code (256 atoms): 30 s on one H200.", "HSE06 relaxation and search for lower states, in our DFT code, 2 runs (256 atoms): 40 to 117 s each on one H200.", "HSE06 relaxations and searches for lower states under strain of the perfect supercell, in our DFT code, 3 runs (256 atoms): 59 to 105 s each on one H100.", "HSE06 relaxations and searches for lower states under strain of the perfect supercell, in our DFT code, 2 runs (256 atoms): 56 to 61 s each on one H200.", "HSE06 relaxations and searches for lower states under strain, in our DFT code, 2 runs (256 atoms): 290 to 616 s each on one H200.", "DD-r²SCAN relaxation and search for lower states of the perfect supercell, in our DFT code (256 atoms): 47 s on one H200.", "DD-r²SCAN relaxation and search for lower states, in our DFT code, 2 runs (256 atoms): 70 to 109 s each on one H200.", "r²SCAN relaxation and search for lower states, in our DFT code, 2 runs (256 atoms): 317 to 787 s each on 16 vCPUs (AMD EPYC)."]}